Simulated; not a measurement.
{"material": "Pm-3m YAg(111) on P-3m1 Ba₅Nb₄O₁₅(0001)", "family": "metals on semiconductors and insulators", "design": {"substrate": "Ba5Nb4O15", "film": "YAg", "fit": 1}, "method": "One abrupt interface between two stoichiometric slabs in vacuum, at 0 K, with the film strained to the substrate. Each crystal was relaxed beforehand in r²SCAN+rVV10 in VASP. The learned potential PET-MAD ranked its faces and endings, and with D3 chose the arrangement, and but for a ferromagnet set the film's thinning and inner displacements and each slab's far face, which DFT holds as they are. r²SCAN+rVV10 in our DFT code (PAW, 480 eV, dipole correction) relaxed up to 6 Å on each side of the interface, and the same atoms of each slab alone, for up to three pairs of endings. The values are those of the pair with the highest work of separation less what its two cuts cost in the potential. Band edges are those of the unstrained bulk crystals in HSE06, plus any spin–orbit shift from r²SCAN in VASP, lined up by the atoms' potentials in each slab's middle, and followed to the interface along any field there.", "check_against_measurements": {"summary": "The barriers were compared with published measurements on 249 pairs, whatever face was measured and with a pair's two barriers related by its measured gap, and were 0.45 eV off for electrons and 0.53 for holes (root mean square), with the largest misses on wide gaps. Their differences between two substrates under one metal beat predicting none, though for electrons only narrowly without the gaps of over 5 eV, but those between two metals on one substrate didn't: they were 0.44 eV off against 0.38, though 70% of those measured at 0.2 eV or more had the right sign. The works were compared with those of 62 pairs, mostly from liquid drops on ceramics or glass and then raised by 28% (the median by which the solid metals' calculated surface energies exceed their liquids' measured surface tensions), and were 0.76 J/m² too high on average, most of all on nitrides, SiC and diamond, and their differences were worse than predicting none (1.04 against 0.54 J/m²). The dipole is unchecked. Where two metals' barriers were calculated to differ by 0.65 eV or more, the measured difference was typically a third of that, so a ranking of metals is the calculation's, and may not hold in real contacts. The 25 electron barriers that were calculated at 0.6 eV or less, with 1.5 eV or more for holes, were 0.5 eV too low on average. About a fifth of the library was added after this comparison: most of its magnets, ordered alloys and semimetals, every crystal of over 24 atoms, and those with Pr, Nd or a noble gas. Eleven electron barriers with those metals, seven of them Cr's, were then 0.77 eV off, or 0.43 without Cr on BN, which was 2.2 eV too low. Three more were stopped unfinished.", "properties": {"electron barrier": {"bar": "missed, with an error in a change of substrate of 0.63 eV, against a bar of 0.40 and 1.31 for predicting no change", "least_change_taken_as_resolved": "0.65 eV"}, "hole barrier": {"bar": "missed, with an error in a change of substrate of 0.80 eV, against a bar of 0.40 and 1.71 for predicting no change", "least_change_taken_as_resolved": "0.8 eV"}}, "failed": {"a barrier's change between two metals on one substrate": "an error of 0.44 eV, against a bar of 0.40 and 0.38 for predicting no change", "work of separation": "an error in a change of 1.04 J/m², against a bar of 0.45 and 0.54 for predicting no change"}}, "warnings": ["Nothing tests whether the two crystals would react, or whether this interface could be grown. Other faces, endings or oxygen contents can give very different values."], "caution": "Some of these results are doubtful; see the notes after them.", "substrate": {"formula": "Ba5Nb4O15", "space_group": "P-3m1", "lattice_lengths_A": [5.789, 5.789, 11.753], "face": "(0001)", "cells_in_the_ending": 1, "outer_planes_before_relaxing": "Ba, O₃ at 0.5 Å, Nb at 1.3 Å, BaO₃ at 2.7 Å", "hse06_gap_eV": 4.1, "spin_orbit_coupling_included": true, "bare_ionisation_energy_eV": 5.95, "bare_electron_affinity_eV": 1.85}, "film": {"formula": "YAg", "space_group": "Pm-3m", "lattice_lengths_A": [3.61, 3.61, 3.61], "face": "(111)", "cells_in_the_ending": 1, "outer_planes_before_relaxing": "Y, Ag at 1.0 Å, Y at 2.1 Å", "bare_work_function_eV": 2.6}, "fit": "4 cells of YAg(111) on 3 of Ba₅Nb₄O₁₅(0001), with [1-10] along [1-100], in 87.1 Å² and 192 atoms; the film is strained by −1.8% and −1.8% in the plane and +1.7% along its normal", "values": {"electron_barrier_eV": 0.5, "hole_barrier_eV": 3.6, "work_of_separation_J_per_m2": 2.09, "shortest_distance_across_A": 2.14, "interface_dipole_eV": 0.24}, "standard_errors": {}, "definitions": {"electron_barrier_eV": "The substrate's conduction edge less the Fermi level.", "hole_barrier_eV": "The Fermi level less the substrate's valence edge.", "work_of_separation_J_per_m2": "The energy to part the interface into two relaxed slabs, with the film still strained.", "shortest_distance_across_A": "The shortest distance between an atom of the substrate and one of the film.", "interface_dipole_eV": "How far joining raises the film's levels against the substrate's, from where a common vacuum level puts them."}, "search": ["the learned potential PET-MAD, with D3's dispersion, relaxed 32 placings of 2 pairs of endings, and has a work of separation of 2.10 J/m² for this one", "Ba₅Nb₄O₁₅ ends, before relaxing and in one cell of its face, in Ba, O₃ at 0.5 Å, Nb at 1.3 Å, BaO₃ at 2.7 Å", "YAg ends, before relaxing and in one cell of its face, in Y, Ag at 1.0 Å, Y at 2.1 Å"], "other_endings": ["in the same DFT with YAg ending in Ag, Y at 1.0 Å, Ag at 2.1 Å, which ranks 1.13 J/m² behind: electron barrier 0.19 eV, hole barrier 3.91 eV, dipole +1.43 eV and work of separation 0.96 J/m²"], "bonding": "shortest distance across 2.14 Å (Y–O, the film's atom first); contacts within 1.17 times their covalent radii and 0.7 Å of both atoms' shortest: Y–O 13.8 per nm² at 2.14–2.39 Å, Ag–Ba 3.4 per nm² at 3.91–3.98 Å", "structure": {"cell_A": [[0.0, 10.027, 0.0], [-8.684, -5.013, 0.0], [0.0, 0.0, 48.0]], "symbols": "Ba O O O Nb Ba O O O Nb Ba O O O Nb O O O Ba Nb O O O Ba Ba O O O Nb Ba O O O Nb Ba O O O Nb O O O Ba Nb O O O Ba Ba O O O Nb Ba O O O Nb Ba O O O Nb O O O Ba Nb O O O Ba Ba O O O Nb Ba O O O Nb Ba O O O Nb O O O Ba Nb O O O Ba Ba O O O Nb Ba O O O Nb Ba O O O Nb O O O Ba Nb O O O Ba Ba O O O Nb Ba O O O Nb Ba O O O Nb O O O Ba Nb O O O Ba Ag Y Ag Y Ag Y Ag Y Ag Y Ag Y Ag Y Ag Y Ag Y Ag Y Ag Y Ag Y Ag Y Ag Y Ag Y Ag Y Ag Y Ag Y Ag Y Ag Y Ag Y Ag Y Ag Y Ag Y", "substrate_atoms": 144, "positions_from_the_learned_potential_A": [[-5.79, 3.35, 6.62], [-2.89, 3.38, 6.88], [-4.38, 0.83, 6.87], [-1.42, 0.81, 6.88], [-5.79, 0.0, 7.69], [-2.9, 1.67, 8.93], [-5.79, 1.72, 9.19], [-4.38, 4.15, 9.19], [-7.2, 4.16, 9.19], [-5.79, 3.34, 10.23], [-5.79, -0.0, 11.46], [-1.45, 2.51, 11.46], [-4.34, 2.51, 11.46], [-5.79, 5.01, 11.46], [-2.89, 1.67, 12.7], [-2.89, 3.32, 13.73], [-4.32, 0.85, 13.73], [-1.47, 0.85, 13.73], [-5.79, 3.34, 13.92], [-5.79, -0.0, 15.2], [-5.79, 1.65, 16.02], [-4.32, 4.19, 16.02], [-7.26, 4.19, 16.02], [-2.89, 1.67, 16.5], [-5.79, 3.34, 18.18], [-2.89, 3.37, 18.66], [-4.36, 0.82, 18.66], [-1.43, 0.82, 18.66], [-5.79, -0.0, 19.48], [-2.89, 1.67, 20.76], [-5.79, 1.7, 20.96], [-4.36, 4.17, 20.96], [-7.21, 4.17, 20.96], [-5.79, 3.34, 21.98], [-5.79, -0.0, 23.22], [-1.45, 2.51, 23.22], [-4.34, 2.51, 23.22], [-5.79, 5.01, 23.22], [-2.89, 1.67, 24.37], [-2.89, 3.33, 25.56], [-4.33, 0.84, 25.54], [-1.45, 0.84, 25.61], [-5.78, 3.34, 25.55], [-5.79, 0.0, 26.75], [-5.79, 1.65, 27.81], [-4.32, 4.18, 27.86], [-7.3, 4.19, 28.09], [-2.88, 1.65, 27.89], [-8.68, -1.67, 6.62], [-5.78, -1.64, 6.88], [-7.27, -4.19, 6.87], [-4.32, 5.82, 6.88], [-0.0, 0.0, 7.69], [-5.79, -3.34, 8.93], [-0.0, 1.72, 9.19], [-7.27, -0.86, 9.19], [-1.41, 4.16, 9.19], [-8.68, -1.67, 10.23], [0.0, 0.0, 11.46], [-4.34, 7.52, 11.46], [-7.24, -2.51, 11.46], [-0.0, 5.01, 11.46], [-5.79, -3.34, 12.7], [-5.79, -1.7, 13.73], [-7.21, 5.86, 13.73], [-4.36, 5.86, 13.73], [-0.0, 3.34, 13.92], [0.0, 0.0, 15.2], [-0.0, 1.65, 16.02], [-7.22, -0.82, 16.02], [-1.47, 4.19, 16.02], [-5.79, -3.34, 16.5], [-0.0, 3.34, 18.18], [-5.79, -1.65, 18.66], [-7.26, -4.19, 18.66], [-4.32, 5.84, 18.66], [0.0, 0.0, 19.48], [-5.79, -3.34, 20.76], [-8.68, -3.32, 20.96], [-7.26, -0.85, 20.96], [-1.43, 4.17, 20.96], [-0.0, 3.34, 21.98], [0.0, 0.0, 23.22], [-4.34, 7.52, 23.22], [-7.24, -2.51, 23.22], [-0.0, 5.01, 23.22], [-5.79, 6.68, 24.37], [-5.79, -1.68, 25.54], [-7.22, 5.85, 25.61], [-4.35, 5.85, 25.56], [-0.0, 3.35, 25.54], [-8.68, -5.01, 26.78], [-8.67, -3.41, 28.09], [-7.22, -0.83, 27.81], [-1.46, 4.19, 27.86], [-5.81, -3.35, 27.89], [-2.89, -1.67, 6.62], [-8.68, 3.38, 6.88], [-1.48, 5.84, 6.87], [-7.21, 0.81, 6.88], [-2.9, 5.01, 7.69], [-0.0, 6.69, 8.93], [-2.9, 6.73, 9.19], [-1.48, 9.17, 9.19], [-4.3, -0.86, 9.19], [-2.89, -1.67, 10.23], [-2.89, 5.01, 11.46], [-7.24, 2.51, 11.46], [-1.45, 7.52, 11.46], [-2.89, -0.0, 11.46], [-8.68, 1.67, 12.7], [-8.68, 3.32, 13.73], [-1.43, 5.86, 13.73], [-7.26, 0.85, 13.73], [-2.89, 8.36, 13.92], [-2.89, 5.01, 15.2], [-2.89, 6.66, 16.02], [-1.43, 9.2, 16.02], [-4.36, -0.82, 16.02], [-8.68, 1.67, 16.5], [-2.89, 8.36, 18.18], [-0.0, 8.38, 18.66], [-1.47, 5.84, 18.66], [-7.22, 0.82, 18.66], [-2.89, 5.01, 19.48], [-8.68, 1.67, 20.76], [-2.89, 6.71, 20.96], [-1.47, -0.85, 20.96], [-4.32, -0.85, 20.96], [-2.89, 8.36, 21.98], [-2.89, 5.01, 23.22], [-7.24, 2.51, 23.22], [-1.45, 7.52, 23.22], [-2.89, -0.0, 23.22], [-0.0, 6.69, 24.37], [-0.0, 8.35, 25.61], [-1.44, 5.86, 25.56], [-7.24, 0.84, 25.54], [-2.9, 8.35, 25.54], [-2.89, 5.01, 26.77], [-2.9, 6.66, 27.86], [-1.4, -0.79, 28.09], [-4.36, -0.83, 27.81], [-8.68, 1.69, 27.89], [-2.9, 5.01, 41.38], [-1.45, 2.5, 40.66], [-4.35, 2.5, 39.56], [-2.9, 5.0, 38.5], [-1.45, 2.5, 37.53], [-4.35, 2.5, 36.42], [-2.9, 5.0, 35.36], [-1.48, 2.53, 34.36], [-4.3, 2.58, 33.02], [-2.89, 5.01, 31.92], [-1.53, 2.34, 31.44], [-5.66, 3.25, 29.23], [-2.9, -0.01, 41.38], [-1.45, 7.51, 40.66], [-4.35, 7.51, 39.56], [-2.9, -0.01, 38.5], [-1.45, 7.51, 37.53], [-4.35, 7.51, 36.42], [-2.9, -0.01, 35.36], [-1.48, 7.48, 34.37], [-4.31, 7.42, 33.08], [-2.96, -0.03, 32.27], [-1.29, 7.52, 31.45], [-3.03, -1.74, 29.22], [-7.24, 2.5, 41.38], [-5.79, -0.01, 40.66], [-0.01, 5.0, 39.56], [-7.24, 2.5, 38.5], [-5.8, -0.01, 37.53], [-0.01, 5.0, 36.42], [-7.24, 2.5, 35.36], [-5.79, -0.01, 34.29], [-0.09, 5.01, 33.12], [-7.21, 2.45, 32.27], [-5.8, -0.0, 31.15], [-8.67, -1.51, 29.22], [-7.24, -2.51, 41.38], [-5.79, 5.01, 40.66], [-0.01, 10.02, 39.56], [-7.24, -2.52, 38.5], [-5.8, 5.0, 37.53], [-0.01, 10.02, 36.42], [-7.24, -2.52, 35.36], [-5.75, 4.99, 34.36], [-0.01, -0.0, 33.17], [-7.22, -2.46, 32.27], [-5.88, 5.14, 31.45], [-0.0, 0.0, 29.87]], "relaxed_positions_A": [[-5.79, 3.35, 6.62], [-2.89, 3.38, 6.88], [-4.38, 0.83, 6.87], [-1.42, 0.81, 6.88], [-5.79, 0.0, 7.69], [-2.9, 1.67, 8.93], [-5.79, 1.72, 9.19], [-4.38, 4.15, 9.19], [-7.2, 4.16, 9.19], [-5.79, 3.34, 10.23], [-5.79, 0.0, 11.46], [-1.45, 2.51, 11.46], [-4.34, 2.51, 11.46], [-5.79, 5.01, 11.46], [-2.89, 1.67, 12.7], [-2.89, 3.32, 13.73], [-4.32, 0.85, 13.73], [-1.47, 0.85, 13.73], [-5.79, 3.34, 13.92], [-5.79, 0.0, 15.2], [-5.79, 1.65, 16.02], [-4.32, 4.19, 16.02], [-7.26, 4.19, 16.02], [-2.89, 1.67, 16.5], [-5.79, 3.34, 18.18], [-2.89, 3.37, 18.66], [-4.36, 0.82, 18.66], [-1.43, 0.82, 18.66], [-5.79, 0.0, 19.48], [-2.89, 1.67, 20.76], [-5.79, 1.7, 20.96], [-4.36, 4.17, 20.96], [-7.21, 4.17, 20.96], [-5.79, 3.34, 21.98], [-5.79, 0.0, 23.22], [-1.45, 2.51, 23.22], [-4.34, 2.51, 23.22], [-5.79, 5.01, 23.22], [-2.89, 1.67, 24.37], [-2.89, 3.34, 25.56], [-4.34, 0.84, 25.54], [-1.45, 0.84, 25.61], [-5.78, 3.34, 25.54], [-5.79, -0.0, 26.75], [-5.8, 1.65, 27.81], [-4.32, 4.18, 27.86], [-7.31, 4.21, 28.12], [-2.87, 1.67, 27.84], [-8.68, -1.67, 6.62], [-5.78, -1.64, 6.88], [-7.27, -4.19, 6.87], [-4.32, 5.82, 6.88], [-0.0, 0.0, 7.69], [-5.79, -3.34, 8.93], [-0.0, 1.72, 9.19], [-7.27, -0.86, 9.19], [-1.41, 4.16, 9.19], [-8.68, -1.67, 10.23], [0.0, 0.0, 11.46], [-4.34, 7.52, 11.46], [-7.24, -2.51, 11.46], [0.0, 5.01, 11.46], [-5.79, -3.34, 12.7], [-5.79, -1.7, 13.73], [-7.21, 5.86, 13.73], [-4.36, 5.86, 13.73], [0.0, 3.34, 13.92], [0.0, 0.0, 15.2], [0.0, 1.65, 16.02], [-7.22, -0.82, 16.02], [-1.47, 4.19, 16.02], [-5.79, -3.34, 16.5], [0.0, 3.34, 18.18], [-5.79, -1.65, 18.66], [-7.26, -4.19, 18.66], [-4.32, 5.84, 18.66], [0.0, 0.0, 19.48], [-5.79, -3.34, 20.76], [-8.68, -3.32, 20.96], [-7.26, -0.85, 20.96], [-1.43, 4.17, 20.96], [0.0, 3.34, 21.98], [0.0, 0.0, 23.22], [-4.34, 7.52, 23.22], [-7.24, -2.51, 23.22], [0.0, 5.01, 23.22], [-5.79, 6.68, 24.37], [-5.79, -1.67, 25.54], [-7.23, 5.85, 25.61], [-4.35, 5.85, 25.56], [-0.0, 3.36, 25.55], [-8.69, -5.01, 26.78], [-8.68, -3.42, 28.13], [-7.21, -0.83, 27.82], [-1.46, 4.21, 27.87], [-5.81, -3.36, 27.84], [-2.89, -1.67, 6.62], [-8.68, 3.38, 6.88], [-1.48, 5.84, 6.87], [-7.21, 0.81, 6.88], [-2.9, 5.01, 7.69], [-0.0, 6.69, 8.93], [-2.9, 6.73, 9.19], [-1.48, 9.17, 9.19], [-4.3, -0.86, 9.19], [-2.89, -1.67, 10.23], [-2.89, 5.01, 11.46], [-7.24, 2.51, 11.46], [-1.45, 7.52, 11.46], [-2.89, 0.0, 11.46], [-8.68, 1.67, 12.7], [-8.68, 3.32, 13.73], [-1.43, 5.86, 13.73], [-7.26, 0.85, 13.73], [-2.89, 8.36, 13.92], [-2.89, 5.01, 15.2], [-2.89, 6.66, 16.02], [-1.43, 9.2, 16.02], [-4.36, -0.82, 16.02], [-8.68, 1.67, 16.5], [-2.89, 8.36, 18.18], [0.0, 8.38, 18.66], [-1.47, 5.84, 18.66], [-7.22, 0.82, 18.66], [-2.89, 5.01, 19.48], [-8.68, 1.67, 20.76], [-2.89, 6.71, 20.96], [-1.47, -0.85, 20.96], [-4.32, -0.85, 20.96], [-2.89, 8.36, 21.98], [-2.89, 5.01, 23.22], [-7.24, 2.51, 23.22], [-1.45, 7.52, 23.22], [-2.89, 0.0, 23.22], [-0.0, 6.69, 24.37], [-0.0, 8.35, 25.61], [-1.45, 5.85, 25.56], [-7.25, 0.83, 25.54], [-2.91, 8.35, 25.55], [-2.9, 5.02, 26.77], [-2.91, 6.66, 27.87], [-1.39, -0.79, 28.13], [-4.36, -0.82, 27.82], [-8.69, 1.69, 27.84], [-2.88, 5.05, 41.43], [-1.44, 2.54, 40.71], [-4.33, 2.54, 39.61], [-2.89, 5.05, 38.56], [-1.44, 2.54, 37.58], [-4.33, 2.54, 36.47], [-2.89, 5.04, 35.41], [-1.41, 2.58, 34.43], [-4.3, 2.57, 33.36], [-2.94, 4.94, 31.99], [-1.45, 2.35, 31.49], [-5.67, 3.24, 29.23], [-2.88, 0.04, 41.43], [-1.44, 7.55, 40.71], [-4.33, 7.55, 39.61], [-2.89, 0.03, 38.56], [-1.44, 7.55, 37.58], [-4.33, 7.55, 36.47], [-2.89, 0.03, 35.41], [-1.48, 7.5, 34.38], [-4.27, 7.45, 32.89], [-2.94, 0.05, 32.31], [-1.3, 7.54, 31.49], [-3.06, -1.73, 29.26], [-7.22, 2.54, 41.43], [-5.78, 0.03, 40.71], [0.01, 5.05, 39.61], [-7.23, 2.54, 38.56], [-5.78, 0.03, 37.58], [0.01, 5.04, 36.47], [-7.23, 2.54, 35.41], [-5.79, 0.0, 34.38], [-0.1, 5.03, 32.93], [-7.2, 2.49, 32.32], [-5.8, -0.01, 31.29], [-8.66, -1.51, 29.24], [-7.22, -2.47, 41.43], [-5.78, 5.05, 40.71], [0.01, 10.06, 39.61], [-7.23, -2.47, 38.56], [-5.78, 5.05, 37.58], [0.01, 10.06, 36.47], [-7.23, -2.48, 35.41], [-5.75, 5.07, 34.41], [-0.01, -0.0, 33.24], [-7.21, -2.47, 32.34], [-5.92, 5.17, 31.45], [-0.01, -0.01, 29.9]], "largest_force_eV_per_A": 0.06}, "notes_on_the_results": {"known_limit": "The crystals have begun to react or mix, which the values include, where atoms have lost at least half of their shortest bonds to their own crystal and are bonded to the other: 1 Y of YAg (from Ag to O). Against measurements of liquid metals on crystals with a gap, this method's works of separation did worse than predicting no change. They are those of ideal, clean faces, and can be many times the measured ones, above all on diamond, SiC and nitrides. Where a line on other endings gives only their values, their warnings weren't printed. Such an ending may have a field, charge in its bands, next to no gap or rearranged atoms, as about half of those in a test of junctions did.", "warnings": ["The interface has rearranged, moving an atom of Y in YAg by 1.8 Å. The work includes that, and another search could end elsewhere."]}, "run_times": ["structure search with the learned potential PET-MAD and D3 (192 atoms): 638 s on 16 vCPUs (AMD EPYC).", "r²SCAN+rVV10 potentials and edges of a bulk crystal in our DFT code (24 atoms): 6 s on 16 vCPUs (AMD EPYC).", "HSE06 band edges of a bulk crystal in our DFT code (24 atoms): 9 s on 60 vCPUs (AMD EPYC).", "r²SCAN+rVV10 relaxation of a slab in our DFT code, 5 runs (48 to 192 atoms): 48 to 634 s each on 16 vCPUs (AMD EPYC).", "r²SCAN+rVV10 single point of a slab in our DFT code, 2 runs (192 atoms): 271 to 382 s each on 60 vCPUs (AMD EPYC).", "r²SCAN+rVV10 single point of a slab in our DFT code, 3 runs (48 to 144 atoms): 51 to 201 s each on 16 vCPUs (AMD EPYC)."]}